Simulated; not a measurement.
{"formula": "Sc3Pt4In4", "space_group": "Immm", "property": "orbital make-up of the electronic states", "method": {"name": "r²SCAN, with Löwdin's projections of the states", "program": "our DFT code", "known_error": "In our tests on 61 crystals, our DFT code and VASP agreed within 0.05 eV on a centre and 1 point on a share nine times in ten, but another choice of orbitals often changes a share by 10 to 60% of itself, and typically moves a centre by 0.1 eV, or by 0.3 for an early metal's d and 0.7 for a metal's p."}, "notes": ["Our DFT code projects the states on free atoms' orbitals, made orthogonal by Löwdin's method, and our own script averages over energy, so counts and shares are approximate.", "A shell's centre is the mean energy of the middle 80% of its filled states, over all its element's atoms, and its marks are the means around their 10% and 90% points. Its count includes its share of the bonds, so a formally empty shell has one too.", "Energies are from the Fermi level, and states are counted down to −12 eV, or −17 for Sc 3d, In 5s and In 5p. A shell may have gaps between its marks, so its centre is a mean and needn't be a level. Weight in a distant band can pull a mark far out, and the centre too.", "Densities of states are of both spins, and are converged to about 5%, except beside narrow peaks and in dips. Those at the Fermi level are averaged over about 0.1 eV, so beside a steep edge they take in its tail.", "The rest of the states lies in shells that aren't named, such as most elements' outer s, or in no orbital, as between the atoms. Most metals' empty p shells aren't projected on, so their neighbours' counts and shares take in part of that weight.", "The d shell of Sc is wide enough to take in part of the neighbours' states, so its weight in the filled states and at the Fermi level can be too high.", "These states are calculated without spin–orbit coupling, which would split In 5p and Pt 5d."], "caution": "The crystal's structure or ground state is in some doubt; see the notes after the results.", "values": {"filled_shells": {"Sc 3d": {"electrons_per_atom": 1.7, "centre_eV": -2.44, "lower_mark_eV": -5.2, "upper_mark_eV": -0.3}, "Pt 5d": {"electrons_per_atom": 9.0, "centre_eV": -3.55, "lower_mark_eV": -4.8, "upper_mark_eV": -2.2}, "In 5s": {"electrons_per_atom": 1.2, "centre_eV": -6.09, "lower_mark_eV": -8.8, "upper_mark_eV": -1.7}, "In 5p": {"electrons_per_atom": 2.2, "centre_eV": -3.51, "lower_mark_eV": -7.2, "upper_mark_eV": -0.6}}, "states_at_the_fermi_level_per_eV_per_atom": 0.34, "mean_states_per_eV_per_atom_in_ranges_from_the_fermi_level": {"−1.5 to 0 eV": 0.47, "−0.3 to 0 eV": 0.35, "0 to 0.3 eV": 0.36, "0 to 1.5 eV": 0.57}, "shares_at_the_fermi_level_percent": {"Sc 3d": 36, "In 5p": 30, "Pt 5d": 15, "In 5s": 4, "the rest": 15}, "states_at_the_fermi_level_per_eV_per_atom_of_its_element": {"Sc 3d": 0.45, "Pt 5d": 0.14, "In 5s": 0.036, "In 5p": 0.28}}, "structure": {"cell": {"a": 3.418, "b": 7.863, "c": 16.162}, "sites": [["Sc", "2a", 0, 0, 0], ["Sc", "4j", 0.5, 0, 0.399], ["Pt", "4h", 0, 0.1979, 0.5], ["Pt", "4i", 0, 0, 0.2551], ["In", "8l", 0, 0.3071, 0.3385]], "relaxed_in": "r²SCAN", "starting_structure": "a guess, made by putting other elements into a known structure and scaling its cell"}, "ground_state": {"method": "r²SCAN", "program": "our DFT code", "energy_above_hull_meV_per_atom": 73, "magnetic_order": "none"}, "notes_on_the_results": {"notes": ["Within 1.5 eV of the Fermi level the density of states, per eV and atom and averaged over about 0.1 eV, is highest (1.04) at +1.40 eV. Within 1.5 eV of the Fermi level it is lowest (0.34) at the Fermi level.", "The remaining notes are on the crystal's structure and ground state.", "The crystal's relaxation moved far from the starting structure."]}, "run_times": {"this_property": ["Our DFT code, r²SCAN single point with density of states (11 atoms, 11×11×11 k-mesh, 20×20×20 k-mesh for the density of states): 2.0 min on 16 vCPUs (AMD EPYC)."]}}